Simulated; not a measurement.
{"formula": "Sr3Ag3Al8", "space_group": "Immm", "property": "orbital make-up of the electronic states", "method": {"name": "r²SCAN, with Löwdin's projections of the states", "program": "our DFT code", "known_error": "In our tests on 61 crystals, our DFT code and VASP agreed within 0.05 eV on a centre and 1 point on a share nine times in ten, but another choice of orbitals often changes a share by 10 to 60% of itself, and typically moves a centre by 0.1 eV, or by 0.3 for an early metal's d and 0.7 for a metal's p."}, "notes": ["Our DFT code projects the states on free atoms' orbitals, made orthogonal by Löwdin's method, and our own script averages over energy, so counts and shares are approximate.", "A shell's centre is the mean energy of the middle 80% of its filled states, over all its element's atoms, and its marks are the means around their 10% and 90% points. Its count includes its share of the bonds, so a formally empty shell has one too.", "Energies are from the Fermi level, and states are counted down to −12 eV, or −17 for Al 3p. A shell may have gaps between its marks, so its centre is a mean and needn't be a level. Weight in a distant band can pull a mark far out, and the centre too.", "Densities of states are of both spins, and are converged to about 5%, except beside narrow peaks and in dips. Those at the Fermi level are averaged over about 0.1 eV, so beside a steep edge they take in its tail.", "The rest of the states lies in shells that aren't named, such as most elements' outer s, or in no orbital, as between the atoms. Most metals' empty p shells aren't projected on, so their neighbours' counts and shares take in part of that weight.", "The empty d shell of Sr is projected on for the shares, and not for the counts.", "The d shell of Sr is wide enough to take in part of the neighbours' states, so its weight at the Fermi level can be too high."], "values": {"filled_shells": {"Ag 4d": {"electrons_per_atom": 9.8, "centre_eV": -5.42, "lower_mark_eV": -6.2, "upper_mark_eV": -4.5}, "Al 3p": {"electrons_per_atom": 2.5, "centre_eV": -2.61, "lower_mark_eV": -6.3, "upper_mark_eV": -0.6}}, "states_at_the_fermi_level_per_eV_per_atom": 0.33, "mean_states_per_eV_per_atom_in_ranges_from_the_fermi_level": {"−1.5 to 0 eV": 0.45, "−0.3 to 0 eV": 0.36, "0 to 0.3 eV": 0.29, "0 to 1.5 eV": 0.34}, "shares_at_the_fermi_level_percent": {"Al 3p": 51, "Sr 4d": 28, "Ag 4d": 3, "the rest": 18}, "states_at_the_fermi_level_per_eV_per_atom_of_its_element": {"Sr 4d": 0.43, "Ag 4d": 0.044, "Al 3p": 0.29}}, "structure": {"cell": {"a": 4.52, "b": 10.354, "c": 12.999}, "sites": [["Sr", "2a", 0, 0, 0], ["Sr", "4i", 0, 0, 0.3084], ["Ag", "2d", 0.5, 0, 0.5], ["Ag", "4h", 0, 0.2161, 0.5], ["Al", "8l", 0, 0.2796, 0.128], ["Al", "8l", 0, 0.3627, 0.3321]], "relaxed_in": "r²SCAN", "starting_structure": "a guess, made by putting other elements into a known structure and scaling its cell"}, "ground_state": {"method": "r²SCAN", "program": "our DFT code", "energy_above_hull_meV_per_atom": 53, "magnetic_order": "none"}, "notes_on_the_results": {"notes": ["Within 1.5 eV of the Fermi level the density of states, per eV and atom and averaged over about 0.1 eV, is highest (0.63) at −1.05 eV. It stays above half of that from −2.33 to +0.03 eV, which reaches beyond those 1.5 eV. Within 1.5 eV of the Fermi level it is lowest (0.25) at +0.40 eV."]}, "run_times": {"this_property": ["Our DFT code, r²SCAN single point with density of states, 2 runs (14 atoms, 9×9×9 k-mesh, 16×16×16 k-mesh for the density of states): 73 to 93 s each on 16 vCPUs (AMD EPYC).", "Of these, the runs added for the analysis of the shells (methods run: r²SCAN) used 25 vCPU-minutes.", "Of these, the runs added for the analysis of the Fermi level (methods run: r²SCAN) used 19 vCPU-minutes.", "A calculation may also rest on runs that weren't added for it."]}}